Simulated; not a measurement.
{"formula": "Ba2(PO4)Br", "space_group": "P2_1/c", "property": "Bader charges", "method": {"name": "r²SCAN, with Bader's analysis of the density", "program": "our DFT code", "known_error": "In our tests on over 100 crystals, our DFT code's and VASP's mean charges of an element differed by 0.01 e in the median, and by about 0.3 e at most, in perchlorates, where our DFT code's match a calculation with all the electrons."}, "notes": ["A Bader charge is not an oxidation state: in a salt it's usually smaller, and in an alloy it also counts how the atoms share the space.", "Our own script averages the atoms' charges, and gives any maximum of the density on a bond between two like atoms of a non-metal or metalloid to those atoms.", "The remaining notes are on the crystal's structure and ground state.", "The gap in r²SCAN is typically 20 to 30% too narrow, by our tests."], "structure": {"cell": {"a": 9.264, "b": 9.202, "c": 8.898, "beta": 114.35}, "sites": [["Ba", "4e", 0.1647, 0.1928, 0.0499], ["Ba", "4e", 0.2626, 0.6713, 0.9668], ["P", "4e", 0.0405, 0.5559, 0.2405], ["O", "4e", 0.0703, 0.1034, 0.7114], ["O", "4e", 0.1005, 0.583, 0.4285], ["O", "4e", 0.1236, 0.6662, 0.1723], ["O", "4e", 0.1411, 0.0843, 0.3403], ["Br", "4e", 0.497, 0.5904, 0.7655]], "relaxed_in": "r²SCAN", "starting_structure": "a guess, made by putting other elements into another crystal's structure, and relaxing or resizing it with learned potentials"}, "values": {"mean_charges_e": {"Ba": 1.65, "P": 3.85, "O": -1.58, "Br": -0.82}, "mean_basin_volumes_Å3": {"Ba": 26.3, "P": 2.8, "O": 16.4, "Br": 46.5}}, "ground_state": {"method": "r²SCAN", "program": "our DFT code", "energy_above_hull_meV_per_atom": 0, "magnetic_order": "none"}, "notes_on_the_results": {"notes": ["The basins leave out 3% of the cell, where the density is under 0.001 electrons per bohr³."]}, "run_times": {"this_property": ["Our DFT code, r²SCAN single point with Bader charges (32 atoms, 60 k-points): 18 s on 16 vCPUs (AMD EPYC)."]}}